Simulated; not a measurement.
{"formula": "Hg3ZrS2F6", "space_group": "P-3m1", "property": "band gap", "method": {"name": "HSE06, without phonons or spin–orbit coupling, but for the values that name the coupling", "program": "dft", "known_error": "In our tests on crystals other than halides to which it gave 4 to 6 eV, HSE06 missed 14 measured band gaps by 0.4 eV on average, nearly always too narrow, and 28 edges of absorption by as much, either way."}, "notes": ["HSE06's band edges were sought on its k-mesh, at points where the ground state's bands lie at or near their edges, and where its own levels pointed to a narrower gap. So a place that symmetry doesn't fix is usually taken from those bands, and is only rough.", "The change that spin–orbit coupling makes to the gap is from HSE06 made self-consistent with it.", "Coordinates of k are in the reciprocal axes of the conventional cell."], "structure": {"cell": {"a": 7.203, "c": 5.077}, "sites": [["Hg", "3e", 0.5, 0, 0], ["Zr", "1b", 0, 0, 0.5], ["S", "2d", "1/3", "2/3", 0.2312], ["F", "6i", 0.1335, 0.8665, 0.7249]], "relaxed_in": "r²SCAN", "starting_structure": "a guess, made by putting other elements into another crystal's structure, and relaxing or resizing it with learned potentials"}, "values": {"band_gap_eV": 4.85, "gap_type": "indirect", "valence_top_at": "M", "conduction_bottom_at": "Γ", "least_direct_gap_eV": 5.13, "least_direct_gap_at": "near k = (0.06, 0.05, 0)", "band_gap_with_spin_orbit_eV": 4.86, "least_direct_gap_with_spin_orbit_eV": 5.1}, "ground_state": {"method": "r²SCAN", "program": "dft", "energy_above_hull_meV_per_atom": 0, "band_gap_eV": 4.02, "band_gap_with_spin_orbit_eV": 4.01, "magnetic_order": "none"}, "run_times": {"this_property": ["HSE06 single point with band energies, 2 runs (12 atoms): 13 s (18 k-points, bands at 2 k-points) and 21 s (36 k-points, bands at 3 k-points) on 16 vCPUs (AMD EPYC).", "HSE06+SOC single point with band energies (12 atoms, 18 k-points, bands at 2 k-points): 97 s on 16 vCPUs (AMD EPYC).", "Together these used 35 vCPU-minutes."]}}